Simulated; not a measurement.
{"property": "local vibrational modes of a defect", "host": "wurtzite AlN", "formula": "AlN", "defect": "a vacancy of Al paired with an interstitial H", "symbol": "v_Al–H_i", "charge": "-1", "space_group_of_the_host": "P6_3mc", "series": ["Local modes of an interstitial H paired with another defect, in wurtzite AlN", "Local modes of v_Al–H_i in wurtzite AlN, by charge", "Local modes of v_Al–H_i(-1) across hosts"], "method": "Every value is calculated by DFT, and not measured, in the plane-wave PAW program VASP 6.6.1, and is in the meta-GGA r²SCAN unless it's under another method's name. The cell has 72 sites, on the lattice of r²SCAN in our DFT code, with one mean-value k-point, a cutoff of 500 eV and the PAW files Al, H_GW and N_GW_new. Its charge has a uniform background, and its forces no correction for that. Each run began with a rough one in PBEsol, from neutral atoms, whose mismatch in charge can set off a BRMIX warning there. The form and spin that it starts from were the lowest at this charge in HSE06, in a search of many sites, shapes and spins in our DFT code, on an earlier build, in which this charge is stable for some Fermi levels. That leaves out states whose carrier spreads into the host's bands. Such a search misses a lower form in about 4% of cases. r²SCAN relaxed that start, and moved the light atom (H#1) by ±0.02 Å along three axes. The other force constants began as the perfect supercell's in r²SCAN, with guessed springs for new bonds. Those that a local mode needs were then calculated, by further moves along it, until at least 95% of it lay along calculated moves. That analysis is by our own code. To compare methods, the screened hybrid HSE06 and the GGAs PBEsol and RPBE were each set to relax the defect in that cell, and to move it there along the highest of those modes, up to three (only the highest of a degenerate set), allowing for a small change in their shape. All keep that one lattice. Each method's own would change its values. A stretch's anharmonic levels solve Schrödinger's equation on r²SCAN's curve along that mode alone. That leaves out its coupling to bends, rotation and the neighbours' own motion, which matters most for H between two atoms or in a strong hydrogen bond. There is no dispersion term, spin–orbit coupling, temperature or zero-point expansion of the lattice.", "lab_check": "For modes of H, r²SCAN passed a check against 43 measured lines, mostly stretches, in Si, Ge, III–V and II–VI compounds and oxides. Taking the anharmonic fundamental where one is given, it was 3.3% off on average and 12% at worst, and its changes between defects in one host were 15% off, with the right sign in all 61 that were over 3%. Ten of those stretches have only a harmonic value, which was 5% too high on average. With the same anharmonic shifts, HSE06 was about 4% off (mostly too high), PBEsol 6% (mostly too low) and RPBE 3%. Over both H and heavier atoms, 45 isotope shifts were 4.6% off. Most of the measured lines were read in abstracts, reviews and tables, and no mode in a gap of the host's bands was among them.", "known_error": "In 95 defects in oxides, nitrides and other crystals with wide gaps, a cell of about twice this size changed local modes by 0.5% on average and 2.6% at most, but for one that relaxed otherwise. A 2×2×2 k-mesh changed those of about 120 defects by 0.2% on average and 3% at most. Harder PAW files at 950 eV changed 115 defects' modes by 0.5% on average and 7% at most. Moving every atom changed three defects' by at most 0.2%. A mode near a band's edge can count as local in one cell and not in another, and one can be missed if it's weakly localised, above all in a gap, or if it lies mostly on a displaced neighbour. Under 1,000 cm⁻¹ HSE06's values, which come from its forces, are now and then rough. ", "definitions": "A local mode here lies outside the perfect crystal's phonon bands (over 1% above their top, or in a gap and 2.5% clear of them), and has at least 30% of its kinetic energy on the light atoms and their neighbours. The defect's other atoms may have modes of their own, which are given apart, and only where they were calculated and lie over 2% above the bands. The point group is that of the atoms within about 3 Å of the defect, to 0.05 Å. Modes that it makes degenerate are given as one, at their mean, since the cell's shape and its k-points can split them, and can lower the point group too. Wavenumbers are harmonic unless they're called anharmonic, and are for each element's commonest isotope. Whether a mode shows in infrared absorption or Raman scattering isn't calculated. A light atom's force constants and own wavenumbers are with every other atom held, along its three principal axes, and aren't lines of a spectrum. Its quartiles are those of the wavenumbers among which its kinetic energy along that axis is shared once all atoms move. Inside the host's bands these are rough, since they rest mostly on the perfect crystal's force constants, and are no sharp lines. A small v is a vacancy.", "notes": ["PBEsol has no values, as by our test it relaxed to another structure, or put the unpaired electrons elsewhere.", "RPBE has no values, as by our test it relaxed to another structure, or put the unpaired electrons elsewhere."], "structure_in_r²SCAN": {"shape": "One H lies between the sites, with 1 N at 1.03 Å. A 4-fold site of Al is empty, 0.94 Å from the H.", "point_group": "C1, but within 0.15 Å of Cs", "atoms_Å": {"H#1": "0.000 0.000 0.000", "N#2": "0.051 0.969 -0.351", "N#3": "-1.618 -1.861 -0.373", "N#4": "1.798 -1.897 -0.396"}, "largest_force_left_eV/Å": 0.009}, "electrons_in_r²SCAN": {"net_spin_μB": 1, "moments_in_the_atoms'_spheres_μB": {"N#3": 0.05, "N#4": 0.51}, "least_gap_within_one_spin_at_the_k_point_eV": 0.32, "energies_of_other_net_spins_above_it_unrelaxed_eV": {"3 μB": 4.91}}, "top_of_the_host's_phonon_bands_in_r²SCAN": "898 cm⁻¹, from the force constants of a perfect cell of 160 sites. Those lack the long-range field of the longest longitudinal optical waves, which may lie higher, or in a gap. Without that field a gap among the optical bands can also close, and a mode in it then isn't listed.", "local_modes": [{"r²SCAN_wavenumber_cm⁻¹": 3272, "degeneracy": 1, "lies": "264% above the host's phonon bands", "motion": "It mainly stretches N#2–H#1.", "shares_of_its_kinetic_energy": {"H#1": 0.94, "N#2": 0.06}, "moves_for_a_longest_of_1": {"H#1": "-0.04 -0.94 0.33", "N#2": "0.00 0.07 -0.02"}, "changes_of_bonds_with_those_moves": {"H#1–N#2": 1.07}, "direction_of_H#1's_move": "70° from the c axis", "isotopes_in_r²SCAN": [{"change": "D in place of H at H#1", "wavenumber_cm⁻¹": 2389, "shift_cm⁻¹": -883.1, "ratio_of_H's_to_D's": 1.37}, {"change": "¹⁵N in place of ¹⁴N at N#2", "wavenumber_cm⁻¹": 3265, "shift_cm⁻¹": -7.0}], "anharmonic_in_r²SCAN": {"fundamental_cm⁻¹": 3103, "change_from_the_harmonic_%": -5.2, "first_overtone_cm⁻¹": 6032, "fundamental_with_D_cm⁻¹": 2299, "ratio_of_H's_to_D's": 1.35, "change_in_N#2–H#1_in_Å_and_energy_in_eV": ["-0.266 2.547", "-0.133 0.447", "0.000 0.000", "0.133 0.246", "0.266 0.751", "0.400 1.299", "0.533 1.791"]}, "by_method_cm⁻¹": {"r²SCAN": 3272, "HSE06": 3311}, "methods'_range_as_%_of_their_mean": 1.2}, {"r²SCAN_wavenumber_cm⁻¹": 1021, "degeneracy": 1, "lies": "14% above the host's phonon bands", "motion": "H#1 moves across its bond to N#2: a bend, or wag.", "shares_of_its_kinetic_energy": {"H#1": 0.88, "N#2": 0.08}, "moves_for_a_longest_of_1": {"H#1": "-0.79 0.24 0.57", "N#2": "0.06 -0.01 -0.05"}, "direction_of_H#1's_move": "55° from the c axis", "isotopes_in_r²SCAN": [{"change": "D in place of H at H#1", "no_value": "It then mixes with other modes, or no longer counts as local."}, {"change": "¹⁵N in place of ¹⁴N at N#2", "wavenumber_cm⁻¹": 1018, "shift_cm⁻¹": -2.6}], "by_method_cm⁻¹": {"r²SCAN": 1021, "HSE06": 1039}, "methods'_range_as_%_of_their_mean": 1.7}, {"r²SCAN_wavenumber_cm⁻¹": 953, "degeneracy": 1, "lies": "6% above the host's phonon bands", "motion": "H#1 moves across its bond to N#2: a bend, or wag.", "shares_of_its_kinetic_energy": {"H#1": 0.79, "N#2": 0.14}, "moves_for_a_longest_of_1": {"H#1": "-0.62 -0.24 -0.75", "N#2": "0.07 0.03 0.08"}, "direction_of_H#1's_move": "41° from the c axis", "isotopes_in_r²SCAN": [{"change": "D in place of H at H#1", "no_value": "It then mixes with other modes, or no longer counts as local."}, {"change": "¹⁵N in place of ¹⁴N at N#2", "wavenumber_cm⁻¹": 949, "shift_cm⁻¹": -4.2}], "by_method_cm⁻¹": {"r²SCAN": 953, "HSE06": 965}, "methods'_range_as_%_of_their_mean": 1.2}], "light_atoms_in_r²SCAN": [{"atom": "H#1", "neighbours_Å": {"N#2": 1.031}, "nearest_N_O_or_F_that_it_faces": "N#3, at 2.49 Å from it and 3.29 Å from N#2, with an angle of 133° at the H", "principal_axes": [{"axis": "0.03 0.94 -0.33", "force_constant_eV/Å²": 37.2, "own_wavenumber_cm⁻¹": 3167, "quartiles_cm⁻¹": [3270, 3270, 3270]}, {"axis": "0.79 -0.23 -0.57", "force_constant_eV/Å²": 3.59, "own_wavenumber_cm⁻¹": 984, "quartiles_cm⁻¹": [1020, 1020, 1020]}, {"axis": "-0.62 -0.24 -0.75", "force_constant_eV/Å²": 3.0, "own_wavenumber_cm⁻¹": 900, "quartiles_cm⁻¹": [950, 950, 950]}], "harmonic_zero_point_energy_saved_by_D_meV": 89}], "bonds_by_method_Å": {"H#1–N#2": {"r²SCAN": 1.031, "HSE06": 1.03}, "H#1···N#3": {"r²SCAN": 2.494, "HSE06": 2.484}}, "host_crystal": {"primitive_cell_Å": ["3.1071 0.0000 0.0000", "-1.5536 2.6908 0.0000", "0.0000 0.0000 4.9789"], "supercell_matrices": {"72 sites": [[-3, -1, -1], [3, 1, -1], [0, -3, 1]]}}, "run_times": ["r²SCAN relaxation, force constants and local modes, in VASP, in the small cell (72 atoms): 2,471 s on 16 vCPUs (Intel Xeon).", "HSE06 relaxation and displacements, in VASP, in the small cell (72 atoms): 996 s on 32 vCPUs (Intel Xeon).", "PBEsol relaxation and displacements, in VASP, in the small cell (72 atoms): 516 s on 16 vCPUs (Intel Xeon).", "RPBE relaxation and displacements, in VASP, in the small cell (72 atoms): 897 s on 16 vCPUs (AMD EPYC).", "r²SCAN single point at another spin, in VASP, in the small cell (72 atoms): 141 s on 16 vCPUs (Intel Xeon)."]}